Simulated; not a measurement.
{"formula": "Gd2O2(CO3)", "space_group": "Ama2", "property": "effective masses", "method": {"name": "r²SCAN without spin–orbit coupling or phonons, as the bare bands' conductivity masses, averaged over each edge's carriers at 300 K", "program": "The DFT code and BoltzTraP2 26.3.1"}, "notes": ["A carrier's mass is the harmonic mean over directions.", "The distance to the next band is the least at one k-point, among the states within 0.1 eV of the edge.", "Spin–orbit coupling on its heavy atoms can change the masses markedly.", "The moments are held in their order, which a real crystal may have lost at 300 K. Another order, even of nearly the same energy, can halve or double a heavy mass.", "Coordinates of k are in the reciprocal axes of the conventional cell.", "The remaining notes are on the crystal's structure and ground state.", "The gap in r²SCAN is typically 20 to 30% too narrow, by our tests.", "r²SCAN can choose the wrong magnetic order, or give one to a crystal that really has none."], "caution": "Some of these results are doubtful; see the notes after them.", "values": {"electron_mass_mₑ": 3.1, "electron_masses_by_direction_mₑ": {"along b": 2.3, "along c": 2.4, "along a": 8.5}, "electron_density_of_states_mass_mₑ": 4.2, "effective_density_of_conduction_states_at_300_K_per_cm3": 2.1e+20, "conduction_bottom_at": "near k = (0, 0, 0.64)", "distance_to_the_next_conduction_band_of_its_spin_eV": 0.0, "hole_mass_mₑ": 2.9, "hole_masses_by_direction_mₑ": {"along a": 1.9, "along c": 2.5, "along b": 9.0}, "hole_density_of_states_mass_mₑ": 7.6, "effective_density_of_valence_states_at_300_K_per_cm3": 5.2e+20, "valence_top_at": "near k = (0, 0.23, 0.58)", "distance_to_the_next_valence_band_of_its_spin_eV": 0.0}, "structure": {"cell": {"a": 15.332, "b": 6.688, "c": 3.951}, "sites": [["Gd", "8c", 0.0938, 0.1674, 0], ["C", "4b", 0.25, 0.0359, 0.3878], ["O", "4b", 0.25, 0.1254, 0.1043], ["O", "8c", 0.0573, 0.3318, 0.5024], ["O", "8c", 0.1757, 0.4932, 0.0225]], "relaxed_in": "r²SCAN", "starting_structure": "a guess, made by putting other elements into another crystal's structure, and relaxing or resizing it with learned potentials"}, "ground_state": {"method": "r²SCAN", "program": "dft", "energy_above_hull_meV_per_atom": 0, "magnetic_order": "antiferromagnetic"}, "notes_on_the_results": {"notes": ["HSE06 puts the valence top near k = (0, 0, 0.64), so the holes' masses may differ from these.", "The conduction bottom may be gadolinium's empty 4f level, as it chiefly was in 13 of the 29 crystals with Gd and a gap over 4 eV whose edges we analysed. The electrons' masses then depend strongly on where that level falls, and in one repeat a second code's was nearly three times as heavy."], "on_the_method": {"known_error": "We have no test on magnets or on bands as narrow as its electrons', whose masses depend strongly on the functional, and whose real carriers often hop as small polarons."}}, "run_times": {"this_property": ["r²SCAN single point with band energies, 7 runs (16 atoms, 200 k-points, spin-polarised): from 29 s (bands at 2 k-points) to 2.7 min (bands at 320 k-points) on 16 vCPUs, summing to 8.9 min.", "BoltzTraP2, band interpolation and Boltzmann transport (16 atoms, 30 bands, 591 irreducible k-points): 55 s on 4 vCPUs (Intel Xeon).", "Together these used 2.4 vCPU-hours."]}}